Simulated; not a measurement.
{"formula": "La4AgAl", "space_group": "P2_1/m", "property": "plasma frequency and Fermi velocity", "method": {"name": "r²SCAN", "program": "The DFT code and BoltzTraP2 26.3.1", "known_error": "In our tests on 28 metals, its plasma frequencies missed the measured ones by 13% in the median and were mostly too high, most of all in the magnets Fe and FeSn, at 1.7 and 2.6 times the measured."}, "notes": ["BoltzTraP2 interpolated the bands from 1190 irreducible k-points. The sums over the Fermi surface are at 300 K, without spin–orbit coupling. The plasma frequency is Drude's, unscreened. All electrons are taken to have one mean free path λ, which isn't calculated. Correlations that make electrons heavier are left out."], "values": {"plasma_frequency_eV": 2.34, "rms_fermi_velocity_1e5_m_per_s": 2.39, "resistivity_times_mean_free_path_1e-16_ohm_m2": 23.1, "lowest_plasma_frequency_eV": 2.1, "highest_plasma_frequency_eV": 2.53, "resistivity_times_mean_free_path_along_best_axis_1e-16_ohm_m2": 19.8, "resistivity_times_mean_free_path_along_worst_axis_1e-16_ohm_m2": 27.6}, "structure": {"cell": {"a": 5.477, "b": 7.275, "c": 9.294, "beta": 96}, "sites": [["La", "2e", 0.1978, 0.25, 0.0661], ["La", "2e", 0.7787, 0.25, 0.6112], ["La", "4f", 0.3007, 0.518, 0.714], ["Ag", "2e", 0.6821, 0.25, 0.9373], ["Al", "2e", 0.2362, 0.25, 0.4147]], "relaxed_in": "r²SCAN", "starting_structure": "a guess, made by putting other elements into a known structure and scaling its cell"}, "ground_state": {"method": "r²SCAN", "program": "dft", "energy_above_hull_meV_per_atom": 35, "magnetic_order": "none"}, "notes_on_the_results": {"notes": ["The plasma frequency is 2.53 eV along a, 2.38 along b and 2.10 normal to the ab plane, with a root mean square of 2.34. On their own k-mesh, these sums have 1.13 states per eV and atom at the Fermi level.", "The resistivity times λ is 19.8 × 10⁻¹⁶ Ω m² along a, 23.1 along b and 27.6 normal to the ab plane, with a harmonic mean of 23.1."]}, "run_times": {"this_property": ["r²SCAN single point with band energies, 7 runs (12 atoms, 126 k-points): from 23 s (bands at 66 k-points) to 70 s (bands at 1,190 k-points) on 16 vCPUs, summing to 3.9 min.", "BoltzTraP2, band interpolation and Boltzmann transport, 4 runs (12 atoms): from 2 s (8 bands, 66 irreducible k-points) to 7 s (9 bands, 1,190 irreducible k-points) on 4 vCPUs (Intel Xeon), summing to 14 s.", "Together these used 64 vCPU-minutes."]}}